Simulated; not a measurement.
{"formula": "RbCeF5", "space_group": "C2/c", "property": "magnetic ground state among collinear orders", "method": {"name": "r²SCAN", "program": "dft", "known_error": "On compounds of Ce, Yb and the actinides in our tests, it told rightly whether a magnet has a net moment or is an antiferromagnet in 29 of 41, and gave moments to 30 of 43 that have no magnetic order. Its competing phases and elements may have used any of our builds. Put on one zero, their energies agreed within 0.13 meV per atom in nine of ten, but about one magnetic run in fifty ended in another state."}, "notes": ["The gap of a halide in r²SCAN is typically 25 to 35% too narrow, by our tests."], "values": {"magnetic_order": "none", "kind_of_order_is_decided_in_this_method": true, "net_moment_μB_per_formula_unit": 0.0}, "structure": {"cell": {"a": 4.51, "b": 16.86, "c": 6.122, "beta": 92.32}, "sites": [["Rb", "4e", 0, 0.1777, 0.25], ["Ce", "4e", 0, 0.4265, 0.25], ["F", "4e", 0, 0.8924, 0.25], ["F", "8f", 0.0166, 0.3287, 0.0259], ["F", "8f", 0.2262, 0.47, 0.589]], "relaxed_in": "r²SCAN", "starting_structure": "a guess, made by putting other elements into another crystal's structure, and relaxing or resizing it with learned potentials"}, "ground_state": {"method": "r²SCAN", "program": "dft", "energy_above_hull_meV_per_atom": 0}, "notes_on_the_results": {"notes": ["No moments survive from a start with parallel spins."]}}